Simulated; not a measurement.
{"formula": "VW3P8", "space_group": "Cm", "property": "plasma frequency and Fermi velocity", "method": {"name": "r²SCAN", "program": "The DFT code and BoltzTraP2 26.3.1", "known_error": "In our tests on 28 metals, its plasma frequencies missed the measured ones by 13% in the median and were mostly too high, most of all in the magnets Fe and FeSn, at 1.7 and 2.6 times the measured."}, "notes": ["BoltzTraP2 interpolated the bands from 2503 irreducible k-points. The sums over the Fermi surface are at 300 K, without spin–orbit coupling. The plasma frequency is Drude's, unscreened. All electrons are taken to have one mean free path λ, which isn't calculated. Correlations that make electrons heavier are left out.", "These are the figures of the magnetic order that is given, and can change much with that order."], "caution": "The crystal's structure or ground state is in some doubt; see the notes after the results.", "structure": {"cell": {"a": 8.482, "b": 3.175, "c": 12.96, "beta": 95.67}, "sites": [["V", "2a", 0, 0, 0], ["W", "2a", 0.1169, 0, 0.8001], ["W", "2a", 0.5042, 0, 0.503], ["W", "2a", 0.6112, 0, 0.2938], ["P", "2a", 0.1778, 0, 0.1572], ["P", "2a", 0.2082, 0, 0.4481], ["P", "2a", 0.4108, 0, 0.8555], ["P", "2a", 0.4317, 0, 0.1305], ["P", "2a", 0.6852, 0, 0.6644], ["P", "2a", 0.7066, 0, 0.9502], ["P", "2a", 0.9074, 0, 0.3464], ["P", "2a", 0.9363, 0, 0.6377]], "relaxed_in": "r²SCAN", "starting_structure": "a guess, made by putting other elements into another crystal's structure, and relaxing or resizing it with learned potentials"}, "values": {"plasma_frequency_eV": 2.09, "rms_fermi_velocity_1e5_m_per_s": 3.11, "resistivity_times_mean_free_path_1e-16_ohm_m2": 39.3, "lowest_plasma_frequency_eV": 1.62, "highest_plasma_frequency_eV": 2.76, "resistivity_times_mean_free_path_along_best_axis_1e-16_ohm_m2": 25.0, "resistivity_times_mean_free_path_along_worst_axis_1e-16_ohm_m2": 63.3, "spin_polarisation_of_current_percent": 35}, "ground_state": {"method": "r²SCAN", "program": "dft", "energy_above_hull_meV_per_atom": 22, "magnetic_order": "ferromagnetic", "kind_of_order_is_decided_in_this_method": false}, "notes_on_the_results": {"notes": ["The plasma frequency is 2.76 eV at 8° from the normal to the ab plane, 1.71 along b and 1.62 at 8° from a, with a root mean square of 2.09.", "The resistivity times λ is 25.0 × 10⁻¹⁶ Ω m² at 13° from the normal to the ab plane, 48.6 along b and 63.3 at 13° from a, with a harmonic mean of 39.3.", "The mean plasma frequency is 1.72 eV for the majority spin and 1.19 eV for the minority spin, which add in squares. In these sums the two spins have 0.14 and 0.11 states per eV and atom, with root-mean-square velocities of 3.43 and 2.65 × 10⁵ m/s. With one relaxation time, the current's spin polarisation is 35%, in favour of the majority spin.", "The remaining notes are on the crystal's structure and ground state.", "The magnetic order is undecided, since the lowest states are too close to rank with confidence. DFT often gives a metal weak moments that the real one lacks, so this one's may not be real."]}, "run_times": {"this_property": ["r²SCAN single point with band energies, 9 runs (12 atoms, 588 k-points, spin-polarised): from 42 s (bands at 132 k-points) to 82 s (bands at 834 k-points) on 16 vCPUs (AMD EPYC), summing to 10 min.", "BoltzTraP2, band interpolation and Boltzmann transport, 4 runs (12 atoms, 8 bands): from 3 s (132 irreducible k-points) to 28 s (2,503 irreducible k-points) on 4 vCPUs (Intel Xeon), summing to 40 s.", "Together these used 2.7 vCPU-hours."]}}